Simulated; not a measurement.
{"formula": "Y3Rh2Ga", "space_group": "P4/mmm", "property": "orbital make-up of the electronic states", "method": {"name": "r²SCAN, with Löwdin's projections of the states", "program": "our DFT code", "known_error": "In our tests on 61 crystals, our DFT code and VASP agreed within 0.05 eV on a centre and 1 point on a share nine times in ten, but another choice of orbitals often changes a share by 10 to 60% of itself, and typically moves a centre by 0.1 eV, or by 0.3 for an early metal's d and 0.7 for a metal's p."}, "notes": ["Our DFT code projects the states on free atoms' orbitals, made orthogonal by Löwdin's method, and our own script averages over energy, so counts and shares are approximate.", "A shell's centre is the mean energy of the middle 80% of its filled states, over all its element's atoms, and its marks are the means around their 10% and 90% points. Its count includes its share of the bonds, so a formally empty shell has one too.", "Energies are from the Fermi level, and states are counted down to −12 eV, or −17 for Y 4d, Ga 4s and Ga 4p. A shell may have gaps between its marks, so its centre is a mean and needn't be a level. Weight in a distant band can pull a mark far out, and the centre too.", "Densities of states are of both spins, and are converged to about 5%, except beside narrow peaks and in dips. Those at the Fermi level are averaged over about 0.1 eV, so beside a steep edge they take in its tail.", "The rest of the states lies in shells that aren't named, such as most elements' outer s, or in no orbital, as between the atoms. Most metals' empty p shells aren't projected on, so their neighbours' counts and shares take in part of that weight.", "The d shell of Y is wide enough to take in part of the neighbours' states, so its weight in the filled states and at the Fermi level can be too high."], "caution": "The crystal's structure or ground state is in some doubt; see the notes after the results.", "values": {"filled_shells": {"Y 4d": {"electrons_per_atom": 2.0, "centre_eV": -2.35, "lower_mark_eV": -4.4, "upper_mark_eV": -0.6}, "Rh 4d": {"electrons_per_atom": 8.4, "centre_eV": -2.44, "lower_mark_eV": -3.4, "upper_mark_eV": -1.4}, "Ga 4s": {"electrons_per_atom": 1.2, "centre_eV": -6.42, "lower_mark_eV": -7.8, "upper_mark_eV": -3.4}, "Ga 4p": {"electrons_per_atom": 2.2, "centre_eV": -2.06, "lower_mark_eV": -4.7, "upper_mark_eV": -0.5}}, "states_at_the_fermi_level_per_eV_per_atom": 0.47, "mean_states_per_eV_per_atom_in_ranges_from_the_fermi_level": {"−1.5 to 0 eV": 0.54, "−0.3 to 0 eV": 0.42, "0 to 0.3 eV": 0.5, "0 to 1.5 eV": 0.62}, "shares_at_the_fermi_level_percent": {"Y 4d": 40, "Rh 4d": 32, "Ga 4p": 12, "Ga 4s": 1, "the rest": 14}, "states_at_the_fermi_level_per_eV_per_atom_of_its_element": {"Y 4d": 0.38, "Rh 4d": 0.46, "Ga 4s": 0.038, "Ga 4p": 0.34}}, "structure": {"cell": {"a": 3.48, "c": 10.36}, "sites": [["Y", "1a", 0, 0, 0], ["Y", "2g", 0, 0, 0.3219], ["Rh", "2h", 0.5, 0.5, 0.1639], ["Ga", "1d", 0.5, 0.5, 0.5]], "relaxed_in": "r²SCAN", "starting_structure": "a guess, made by putting other elements into a known structure and scaling its cell"}, "ground_state": {"method": "r²SCAN", "program": "our DFT code", "energy_above_hull_meV_per_atom": 40, "magnetic_order": "none"}, "notes_on_the_results": {"notes": ["Within 1.5 eV of the Fermi level the density of states, per eV and atom and averaged over about 0.1 eV, is highest (0.99) at the upper end of that range. Within 1.5 eV of the Fermi level it is lowest (0.41) at −0.10 eV.", "The remaining notes are on the crystal's structure and ground state.", "The crystal's relaxation moved far from the starting structure."]}, "run_times": {"this_property": ["Our DFT code, r²SCAN single point with density of states (6 atoms, 400 k-points, 2,527-point k-mesh for the density of states): 33 s on 4 vCPUs (AMD EPYC)."]}}